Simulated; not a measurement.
{"material": "P4₂/mnm TaO₂(100) on Fm-3m PbS(100)", "family": "metals on semiconductors and insulators", "design": {"substrate": "PbS", "film": "TaO2", "fit": 1}, "method": "One abrupt interface between two stoichiometric slabs in vacuum, at 0 K, with the film strained to the substrate. Indices are on the axes of each space group's standard setting. Each crystal was relaxed beforehand in r²SCAN+rVV10 in VASP. The learned potential PET-MAD ranked its faces and endings, and with D3 chose the arrangement, and but for magnetic metals and some other magnets set the film's thinning and inner displacements and each slab's far face, which DFT holds as they are. r²SCAN+rVV10 in our DFT code (PAW, 480 eV, dipole correction) relaxed up to 6 Å on each side of the interface, and the same atoms of each slab alone, for up to three pairs of endings. The values are those of the pair with the highest work of separation less the cost of its two cuts, which is the potential's less what the bare slabs gain in DFT. Band edges are those of the unstrained bulk crystals in HSE06, plus any spin–orbit shift, lined up by the atoms' potentials in each slab's middle, and followed to the interface along any field there. The spin–orbit shifts of PbS are HSE06's own, on that build. They're how far the whole zone's edges move, against the mean potential, when the coupling is turned on.", "check_against_measurements": {"summary": "The barriers were compared with published measurements on 249 pairs, whatever face was measured and with a pair's two barriers related by its measured gap, and were 0.45 eV off for electrons and 0.53 for holes (root mean square), with the largest misses on wide gaps. Their differences between two substrates under one metal beat predicting none, though for electrons only narrowly without the gaps of over 5 eV, but those between two metals on one substrate didn't: they were 0.44 eV off against 0.38, though 70% of those measured at 0.2 eV or more had the right sign. The works were compared with those of 62 pairs, mostly from liquid drops on ceramics or glass and then raised by 28% (the median by which the solid metals' calculated surface energies exceed their liquids' measured surface tensions), and were 0.76 J/m² too high on average, most of all on nitrides, SiC and diamond, and their differences were worse than predicting none (1.04 against 0.54 J/m²). The dipole is unchecked. Where two metals' barriers were calculated to differ by 0.65 eV or more, the measured difference was typically a third of that, so a ranking of metals is the calculation's, and may not hold in real contacts. The 25 electron barriers that were calculated at 0.6 eV or less, with 1.5 eV or more for holes, were 0.5 eV too low on average. About a fifth of the library was added after this comparison: most of its magnets, ordered alloys and semimetals, every crystal of over 24 atoms, and those with Pr, Nd or a noble gas. Eleven electron barriers with those metals, seven of them Cr's, were then 0.77 eV off, or 0.43 without Cr on BN, which was 2.2 eV too low. Three more were stopped unfinished.", "properties": {"electron barrier": {"bar": "missed, with an error in a change of substrate of 0.63 eV, against a bar of 0.40 and 1.31 for predicting no change", "least_change_taken_as_resolved": "0.65 eV"}, "hole barrier": {"bar": "missed, with an error in a change of substrate of 0.80 eV, against a bar of 0.40 and 1.71 for predicting no change", "least_change_taken_as_resolved": "0.8 eV"}}, "failed": {"a barrier's change between two metals on one substrate": "an error of 0.44 eV, against a bar of 0.40 and 0.38 for predicting no change", "work of separation": "an error in a change of 1.04 J/m², against a bar of 0.45 and 0.54 for predicting no change"}}, "known_limit": "Against measurements of liquid metals on crystals with a gap, this method's works of separation did worse than predicting no change. They are those of ideal, clean faces, and can be many times the measured ones, above all on diamond, SiC and nitrides. Our DFT code often warns that a k-mesh, which is shifted off Γ, lacks the crystal's symmetry. For 107 bulk crystals with that warning, the HSE06 gaps were within 0.1 eV of VASP's. Its effect on the slabs is untested.", "warnings": ["Nothing tests how far the two crystals would react in time, or whether this interface could be grown. Other faces, endings or oxygen contents can give very different values."], "caution": "Some of these results are doubtful; see the notes after them.", "substrate": {"formula": "PbS", "space_group": "Fm-3m", "lattice_lengths_A": [5.944, 5.944, 5.944], "face": "(100)", "cells_in_the_ending": 1, "outer_planes_before_relaxing": "PbS, PbS at 3.0 Å", "on_the_relaxed_bare_face": "each element's outermost atom lies at a depth of 0.0 Å for Pb and 0.0 Å for S", "hse06_gap_eV": 0.3, "r2scan_rvv10_gap_without_spin_orbit_coupling_eV": 0.59, "spin_orbit_coupling_included": true, "bare_ionisation_energy_eV": 4.4, "bare_electron_affinity_eV": 4.1}, "film": {"formula": "TaO2", "space_group": "P4_2/mnm", "lattice_lengths_A": [4.948, 4.948, 2.853], "face": "(100)", "cells_in_the_ending": 1, "outer_planes_before_relaxing": "O, Ta at 1.1 Å, O at 2.1 Å, O at 2.5 Å", "on_the_relaxed_bare_face": "each element's outermost atom lies at a depth of 0.0 Å for O and 1.3 Å for Ta", "note": "The lattice lengths are the unstrained crystal's, and the bare levels the strained film's.", "bare_work_function_eV": 4.58}, "fit": "6 cells of TaO₂(100) on 5 of PbS(100), with [01-1] along [001], in 88.3 Å² and 170 atoms; the film is strained by +4.1% and +0.2% in the plane and −2.9% along its normal", "values": {"electron_barrier_eV": null, "hole_barrier_eV": null, "work_of_separation_J_per_m2": 0.51, "shortest_distance_across_A": 2.34, "interface_dipole_eV": null}, "standard_errors": {"electron_barrier_eV": null, "hole_barrier_eV": null, "interface_dipole_eV": null}, "definitions": {"electron_barrier_eV": "The substrate's conduction edge less the Fermi level.", "hole_barrier_eV": "The Fermi level less the substrate's valence edge.", "work_of_separation_J_per_m2": "The energy to part the interface into two relaxed slabs, with the film still strained.", "shortest_distance_across_A": "The shortest distance between an atom of the substrate and one of the film.", "interface_dipole_eV": "How far joining raises the film's levels against the substrate's, from where a common vacuum level puts them.", "standard_errors": "Rough allowances for tied endings, a field in a slab, charge in r²SCAN's bands or a semimetal's gap on the k-mesh. They aren't statistical, and leave out the method's own error."}, "search": ["the learned potential PET-MAD, with D3's dispersion, relaxed 32 placings, and has a work of separation of 0.45 J/m² for this one", "PbS ends, before relaxing and in one cell of its face, in PbS, PbS at 3.0 Å", "TaO₂ ends, before relaxing and in one cell of its face, in O, Ta at 1.1 Å, O at 2.1 Å, O at 2.5 Å"], "other_endings": [], "bonding": "shortest distance across 2.34 Å (O–Pb, the film's atom first); contacts within 1.17 times their covalent radii and 0.7 Å of both atoms' shortest: O–Pb 1.1 per nm² at 2.34 Å, Ta–S 3.4 per nm² at 2.46–2.82 Å", "structure": {"cell_A": [[4.203, 4.203, 0.0], [-12.61, 8.407, 0.0], [0.0, 0.0, 50.4]], "symbols": "Pb S Pb S Pb S Pb S Pb S Pb S Pb S Pb S Pb S Pb S Pb S Pb S Pb S Pb S Pb S Pb S Pb S Pb S Pb S Pb S Pb S Pb S Pb S Pb S Pb S Pb S Pb S Pb S Pb S Pb S Pb S Pb S Pb S Pb S Pb S Pb S Pb S Pb S Pb S Pb S O Ta O O Ta O O Ta O O Ta O O Ta O O Ta O O Ta O O Ta O O Ta O O Ta O O Ta O O Ta O O Ta O O Ta O O Ta O O Ta O O Ta O O Ta O O Ta O O Ta O O Ta O O Ta O O Ta O O Ta O O Ta O O Ta O O Ta O O Ta O O Ta O O Ta O", "substrate_atoms": 80, "positions_from_the_learned_potential_A": [[-6.3, 10.51, 7.64], [-8.4, 8.41, 7.69], [-8.4, 8.4, 10.47], [-6.3, 10.51, 10.42], [-6.3, 10.51, 13.57], [-8.41, 8.41, 13.57], [-8.41, 8.41, 16.55], [-6.3, 10.51, 16.55], [-6.3, 10.51, 19.52], [-8.41, 8.41, 19.52], [-8.41, 8.41, 22.49], [-6.3, 10.51, 22.49], [-6.25, 10.5, 25.33], [-8.46, 8.31, 25.47], [-8.28, 8.59, 28.54], [-5.89, 10.76, 29.51], [-2.1, 6.31, 7.64], [-4.2, 4.21, 7.69], [-4.2, 4.2, 10.47], [-2.1, 6.3, 10.42], [-2.1, 6.3, 13.57], [-4.2, 4.2, 13.57], [-4.2, 4.2, 16.55], [-2.1, 6.3, 16.55], [-2.1, 6.3, 19.52], [-4.2, 4.2, 19.52], [-4.2, 4.2, 22.49], [-2.1, 6.3, 22.49], [-2.17, 6.32, 25.47], [-4.26, 4.18, 25.49], [-4.13, 4.17, 28.37], [-2.11, 6.13, 28.16], [-6.3, 6.31, 7.64], [-4.2, 8.41, 7.69], [-4.2, 8.4, 10.47], [-6.3, 6.3, 10.42], [-6.3, 6.3, 13.57], [-4.2, 8.41, 13.57], [-4.2, 8.41, 16.55], [-6.3, 6.3, 16.55], [-6.3, 6.3, 19.52], [-4.2, 8.41, 19.52], [-4.2, 8.41, 22.49], [-6.3, 6.3, 22.49], [-6.3, 6.3, 25.32], [-4.29, 8.44, 25.45], [-3.74, 9.05, 29.14], [-4.71, 6.95, 30.39], [-10.5, 10.51, 7.64], [0.01, 0.01, 7.69], [-8.4, 12.61, 10.47], [-10.5, 10.51, 10.42], [2.1, 2.1, 13.57], [0.0, 0.0, 13.57], [0.0, 0.0, 16.55], [2.1, 2.1, 16.55], [2.1, 2.1, 19.52], [0.0, 0.0, 19.52], [0.0, 0.0, 22.49], [-10.51, 10.51, 22.49], [-10.47, 10.52, 25.55], [0.04, 0.07, 25.63], [-0.13, 0.2, 28.52], [-10.12, 10.45, 28.45], [-2.1, 2.1, 7.64], [0.01, 4.21, 7.69], [0.0, 4.2, 10.47], [-2.1, 2.1, 10.42], [-2.1, 2.1, 13.57], [0.0, 4.2, 13.57], [0.0, 4.2, 16.55], [-2.1, 2.1, 16.55], [-2.1, 2.1, 19.52], [0.0, 4.2, 19.52], [0.0, 4.2, 22.49], [-2.1, 2.1, 22.49], [-2.13, 2.08, 25.47], [-0.01, 4.16, 25.49], [-0.18, 4.3, 28.33], [-2.31, 2.08, 28.37], [-0.18, 4.92, 42.76], [-0.15, 3.44, 41.5], [-0.97, 1.73, 40.71], [1.26, 3.88, 40.29], [1.94, 5.55, 39.17], [3.37, 4.43, 38.17], [0.52, 5.12, 37.87], [-0.14, 3.45, 36.78], [-0.83, 1.78, 35.74], [1.31, 3.89, 35.36], [1.93, 5.7, 34.42], [3.36, 4.5, 33.45], [0.62, 5.26, 32.88], [-0.08, 3.48, 32.09], [-0.02, 1.97, 30.88], [-5.08, 3.51, 42.76], [-0.85, 6.24, 41.5], [-1.67, 4.53, 40.71], [-3.64, 2.48, 40.29], [-2.96, 4.15, 39.17], [-1.53, 3.03, 38.17], [-4.38, 3.72, 37.87], [-0.84, 6.26, 36.78], [-1.46, 4.62, 35.67], [-3.67, 2.53, 35.48], [-2.89, 4.09, 34.41], [-1.47, 3.04, 33.29], [-4.16, 3.75, 32.92], [-0.91, 6.39, 32.08], [-0.97, 4.79, 30.94], [-6.48, 9.12, 42.76], [-6.45, 7.64, 41.5], [-7.27, 5.94, 40.71], [-5.04, 8.08, 40.29], [-4.37, 9.75, 39.17], [-2.93, 8.63, 38.17], [-5.78, 9.32, 37.87], [-6.45, 7.66, 36.78], [-7.14, 5.96, 35.71], [-5.06, 8.15, 35.5], [-4.36, 9.65, 34.34], [-2.91, 8.56, 33.31], [-5.73, 9.29, 32.79], [-6.47, 7.44, 32.0], [-7.28, 5.82, 31.14], [-5.78, 6.32, 42.76], [-5.75, 4.84, 41.5], [-2.37, 7.34, 40.71], [-4.34, 5.28, 40.29], [-3.67, 6.95, 39.17], [-2.23, 5.83, 38.17], [-5.08, 6.52, 37.87], [-5.75, 4.85, 36.78], [-2.24, 7.36, 35.76], [-4.25, 5.23, 35.48], [-3.69, 7.06, 34.42], [-2.32, 5.89, 33.29], [-5.18, 6.45, 33.28], [-5.72, 4.87, 32.07], [-1.18, 7.68, 30.68], [-11.39, 7.72, 42.76], [-7.15, 10.45, 41.5], [-7.97, 8.74, 40.71], [-9.95, 6.68, 40.29], [-9.27, 8.35, 39.17], [-7.83, 7.23, 38.17], [-10.69, 7.92, 37.87], [-7.15, 10.46, 36.78], [-7.84, 8.78, 35.72], [-9.92, 6.7, 35.33], [-9.23, 8.48, 34.32], [-7.9, 7.2, 33.39], [-10.51, 7.89, 32.81], [-7.07, 10.45, 31.75], [-7.57, 8.75, 31.0], [0.52, 2.11, 42.76], [0.56, 0.64, 41.5], [-8.67, 11.54, 40.71], [-10.65, 9.49, 40.29], [2.64, 2.74, 39.17], [-8.54, 10.03, 38.17], [1.22, 2.31, 37.87], [0.56, 0.65, 36.78], [-8.52, 11.61, 35.73], [-10.65, 9.5, 35.44], [-9.84, 11.04, 34.37], [-8.41, 10.08, 33.23], [1.49, 2.54, 32.84], [0.59, 0.75, 32.29], [-8.2, 11.86, 31.09]], "relaxed_positions_A": [[-6.3, 10.51, 7.64], [-8.4, 8.41, 7.69], [-8.4, 8.4, 10.47], [-6.3, 10.51, 10.42], [-6.3, 10.51, 13.57], [-8.41, 8.41, 13.57], [-8.41, 8.41, 16.55], [-6.3, 10.51, 16.55], [-6.3, 10.51, 19.52], [-8.41, 8.41, 19.52], [-8.41, 8.41, 22.49], [-6.3, 10.51, 22.49], [-6.26, 10.51, 25.35], [-8.44, 8.35, 25.42], [-8.25, 8.53, 28.47], [-5.95, 10.67, 29.3], [-2.1, 6.31, 7.64], [-4.2, 4.21, 7.69], [-4.2, 4.2, 10.47], [-2.1, 6.3, 10.42], [-2.1, 6.3, 13.57], [-4.2, 4.2, 13.57], [-4.2, 4.2, 16.55], [-2.1, 6.3, 16.55], [-2.1, 6.3, 19.52], [-4.2, 4.2, 19.52], [-4.2, 4.2, 22.49], [-2.1, 6.3, 22.49], [-2.16, 6.37, 25.43], [-4.23, 4.2, 25.45], [-4.14, 4.25, 28.31], [-2.06, 6.16, 28.12], [-6.3, 6.31, 7.64], [-4.2, 8.41, 7.69], [-4.2, 8.4, 10.47], [-6.3, 6.3, 10.42], [-6.3, 6.3, 13.57], [-4.2, 8.41, 13.57], [-4.2, 8.41, 16.55], [-6.3, 6.3, 16.55], [-6.3, 6.3, 19.52], [-4.2, 8.41, 19.52], [-4.2, 8.41, 22.49], [-6.3, 6.3, 22.49], [-6.29, 6.32, 25.39], [-4.27, 8.45, 25.47], [-3.72, 9.01, 29.04], [-4.68, 6.91, 30.36], [-10.5, 10.51, 7.64], [0.01, 0.01, 7.69], [-8.4, 12.61, 10.47], [-10.5, 10.51, 10.42], [2.1, 2.1, 13.57], [0.0, 0.0, 13.57], [0.0, 0.0, 16.55], [2.1, 2.1, 16.55], [2.1, 2.1, 19.52], [0.0, 0.0, 19.52], [0.0, 0.0, 22.49], [-10.51, 10.51, 22.49], [-10.45, 10.52, 25.55], [0.03, 0.05, 25.56], [-0.08, 0.2, 28.57], [-10.08, 10.43, 28.49], [-2.1, 2.1, 7.64], [0.01, 4.21, 7.69], [0.0, 4.2, 10.47], [-2.1, 2.1, 10.42], [-2.1, 2.1, 13.57], [0.0, 4.2, 13.57], [0.0, 4.2, 16.55], [-2.1, 2.1, 16.55], [-2.1, 2.1, 19.52], [0.0, 4.2, 19.52], [0.0, 4.2, 22.49], [-2.1, 2.1, 22.49], [-2.1, 2.09, 25.46], [0.01, 4.18, 25.45], [-0.15, 4.32, 28.24], [-2.3, 2.11, 28.41], [-0.2, 4.93, 42.67], [-0.17, 3.45, 41.42], [-0.99, 1.74, 40.63], [1.24, 3.89, 40.21], [1.92, 5.56, 39.08], [3.35, 4.44, 38.08], [0.5, 5.13, 37.79], [-0.17, 3.47, 36.69], [-0.84, 1.83, 35.63], [1.29, 3.93, 35.32], [1.92, 5.67, 34.31], [3.52, 4.56, 33.36], [0.55, 5.3, 32.73], [-0.19, 3.53, 31.9], [0.05, 1.95, 30.88], [-5.1, 3.53, 42.67], [-0.87, 6.26, 41.42], [-1.69, 4.55, 40.63], [-3.67, 2.49, 40.21], [-2.99, 4.16, 39.08], [-1.55, 3.04, 38.08], [-4.4, 3.73, 37.79], [-0.87, 6.27, 36.69], [-1.47, 4.62, 35.58], [-3.67, 2.48, 35.39], [-2.92, 4.05, 34.34], [-1.53, 3.04, 33.1], [-4.28, 3.77, 32.89], [-1.0, 6.44, 32.0], [-1.09, 4.85, 30.85], [-6.5, 9.13, 42.67], [-6.47, 7.66, 41.42], [-7.29, 5.95, 40.63], [-5.07, 8.1, 40.21], [-4.39, 9.76, 39.08], [-2.95, 8.64, 38.08], [-5.81, 9.33, 37.79], [-6.47, 7.67, 36.69], [-7.17, 5.97, 35.62], [-5.12, 8.22, 35.41], [-4.38, 9.71, 34.27], [-2.99, 8.52, 33.21], [-5.74, 9.31, 32.68], [-6.49, 7.49, 31.92], [-7.32, 5.84, 31.05], [-5.8, 6.33, 42.67], [-5.77, 4.85, 41.42], [-2.39, 7.35, 40.63], [-4.37, 5.29, 40.21], [-3.69, 6.96, 39.08], [-2.25, 5.84, 38.08], [-5.1, 6.53, 37.79], [-5.77, 4.87, 36.69], [-2.29, 7.35, 35.69], [-4.28, 5.2, 35.4], [-3.75, 7.07, 34.37], [-2.38, 5.9, 33.21], [-5.23, 6.42, 33.22], [-5.83, 4.92, 32.0], [-1.26, 7.73, 30.6], [-11.41, 7.73, 42.67], [-7.17, 10.46, 41.42], [-8.0, 8.75, 40.63], [-9.97, 6.7, 40.21], [-9.29, 8.36, 39.08], [-7.86, 7.24, 38.08], [-10.71, 7.93, 37.79], [-7.17, 10.47, 36.69], [-7.85, 8.82, 35.63], [-9.95, 6.72, 35.25], [-9.28, 8.53, 34.21], [-7.85, 7.22, 33.32], [-10.41, 7.78, 32.68], [-7.1, 10.46, 31.63], [-7.62, 8.75, 30.89], [0.5, 2.13, 42.67], [0.53, 0.65, 41.42], [-8.7, 11.55, 40.63], [-10.67, 9.5, 40.21], [2.62, 2.76, 39.08], [-8.56, 10.04, 38.08], [1.2, 2.33, 37.79], [0.54, 0.66, 36.69], [-8.54, 11.61, 35.64], [-10.66, 9.52, 35.44], [-9.88, 11.04, 34.28], [-8.45, 10.13, 33.06], [1.33, 2.72, 32.87], [0.81, 0.78, 32.35], [-8.08, 11.98, 31.0]], "largest_force_eV_per_A": 0.054}, "notes_on_the_results": {"warnings": ["Spin–orbit coupling may close or invert PbS's gap, so its edges may be out by a few tenths of an eV.", "The Fermi level has reached r²SCAN's own conduction band, whose carriers hold it back, so the barriers are less sure. The edges are read just behind the relaxed atoms.", "The joined cell has rearranged, moving an atom of S in PbS by 2.6 Å, and another search could end elsewhere.", "The crystals have begun to react or mix, and the values include that. These atoms have lost at least half of their shortest bonds to their own crystal, and are bonded to the other: 1 S of PbS (from Pb to Ta).", "The comparison with measurements had no search of the whole zone, and took every spin–orbit shift from r²SCAN, so it doesn't test how the edges of PbS are found here."], "why_null": "Values of electron_barrier_eV, hole_barrier_eV and interface_dipole_eV that aren't known to be sound are left out."}, "run_times": ["structure search with the learned potential PET-MAD and D3 (170 atoms): 292 s on 16 vCPUs (AMD EPYC).", "r²SCAN+rVV10 potentials and edges of a bulk crystal in our DFT code (2 atoms): 5 s on 16 vCPUs (AMD EPYC).", "HSE06 band edges of a bulk crystal in our DFT code (2 atoms): 8 s on 16 vCPUs (AMD EPYC).", "r²SCAN+rVV10 relaxation of a slab in our DFT code, 3 runs (80 to 170 atoms): 32 to 1,833 s each on 16 vCPUs (AMD EPYC, Intel Xeon).", "r²SCAN+rVV10 single point of a slab in our DFT code, 3 runs (80 to 170 atoms): 50 to 396 s each on 16 vCPUs (AMD EPYC, Intel Xeon).", "HSE06 band edges of PbS, at listed points and over the zone, in our DFT code (2 atoms): 9 s on 16 vCPUs (AMD EPYC).", "HSE06 band edges of PbS over the zone, without and with spin–orbit coupling, each started from r²SCAN, in our DFT code (2 atoms): 54 s on 16 vCPUs (Intel Xeon)."]}